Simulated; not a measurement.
{"film": "amorphous InGaZnO₄", "defect": "one added O", "series": "Added O atoms in amorphous InGaZnO₄, from site to site", "method": "Plane-wave PAW DFT in our DFT code, at the one k-point (¼, ¼, ¼) and at the film's own fixed lattice. r²SCAN found the structures, with the middle of a smooth cutoff at 330 eV in the searches and then at 540 eV. HSE06, DD-PBE0 and HISS are single points at those structures, at 510 eV. DD-PBE0 has 1/ε∞ = 0.276 of exact exchange, by the film's calculated ε∞, and HISS is a double range-separated hybrid. An even number of electrons was relaxed without spin, and then tested for a lower magnetic state in r²SCAN, but in the hybrids only at a peroxide's saddles with a narrow gap. \"HSE06, relaxed\" is no single point, but has each structure converged again in HSE06. At each charge DFT relaxed starting structures about the site. Where a first round of those gave a form of the wanted sort, with an even number of electrons, a learned potential proposed more. The lowest form of that sort was taken, which needn't be the lowest in the cell. Where hops were searched, it then settled, step by step, into any lower minimum that it reaches with its charge kept, either over less than 0.2 eV or, if that minimum is no hop away, by a way no higher than its lowest hop. The film wasn't annealed about it. At −2 the added O is an oxide ion like the rest, and is taken to be the one that is left over when all O are matched to the perfect film's sites by the least movement. At 0 two O are bonded, as a peroxide. The first starts lay within about 3.5 Å of the chosen O, and were followed wherever they relaxed to. The charge −1, which has one hole within 4.2 Å of the added O, was searched from their forms. A single hole counts as trapped if two atoms have at least 0.45 of its spin in r²SCAN, by Hirshfeld's moments. r²SCAN tends to spread a hole, and to distort the film too little about it. It may find none where a hybrid would, and the hybrids' single points may bind one too weakly. That, or a missed form, would make the correlation energy U too low. So a hole was also relaxed in HSE06 directly, with the metals pushed back from one O near the defect, and the spin set there. It began from r²SCAN's lowest minimum, or from the form with no hole, and r²SCAN's starts may include its result. In \"HSE06, relaxed\", levels and comparisons between sites take the lower of the two forms, unless that hole went over 4.2 Å away. Where it's over 0.1 eV the lower, those comparisons leave out the other methods' values that involve this charge, as a film's means always do. They leave out those values in every method where HSE06's hole didn't stay at the defect, and r²SCAN's lies over 0.2 eV above one that spread or went elsewhere. A hop moves the defect by over 1.5 Å, or changes which anions are bonded to each other. It keeps its charge all the way, and in r²SCAN has a barrier back of at least 0.15 eV. Ways on which the charge leaves for a band weren't aimed at, and don't count. An oxide ion often moves by pushing on the next, so any O within 3 Å of it may make that move. But where the spare's own place moves no more than 1.5 Å, it's called a rearrangement, and isn't ranked among the ion's hops. A peroxide's paths were searched without spin, so a lower one on which its two holes part would be missed. A hop's barrier is r²SCAN's highest saddle over the start, with no zero-point energy or correction for images. Where it has several, those within 0.1 eV of that one were tested too, and some lower ones, as where its prefactor is large. So was every saddle at which a peroxide's bond is over 1.6 Å long, or shared with a third O, as the hybrids raise those. Its rate adds the waiting time over any of them that lengthens the wait by a quarter or more in some method. An untested one may still be the slowest. A rate is along that one way, and counts no time in any minimum but the start. A hop's end may fall further. A single hop may be undone, so these aren't the activation energies of diffusion. Climbing-image nudged elastic bands (NEBs) ran towards the likeliest neighbouring minima. A saddle was sought at each hump, and any that converged was relaxed down both sides, until saddles, or NEBs with no hump, joined the two ends, or a few rounds had run. The lowest hops found are given, with each sort of end in turn. Rates are from harmonic transition-state theory with quantum modes and no thermal expansion, times Skodje and Truhlar's tunnelling factor for a parabolic barrier. A prefactor is one saddle's rate divided by exp(−barrier/kT), so it includes the zero-point energy, which the barrier leaves out. Every method's rate has r²SCAN's prefactor, in which any other mode within 15 cm⁻¹ of zero counts as 15. The modes are the whole cell's, at the lower cutoff. Structures and charges are r²SCAN's. A way that was still unjoined after a few rounds of NEBs was dropped, unless those put it under every joined hop, in which case more were run. In, Ga and Zn count as bonded to O, F or N within 2.65, 2.35 and 2.5 Å, and to Cl within 0.35 more. Two anions are bonded within 2.1 Å, or 2.3 with Cl. A metal's count of O leaves out an added O₂. Its bond to O is broken or made if it passes that length by 0.15 Å on both sides.", "film's_making": "The film is modelled by 8 cubic, periodic and stoichiometric cells of 168 atoms, with no surface and no hydrogen of their own. A learned potential cooled each from a melt, at 10 K/ps from 1,900 to 700 K, at no pressure. r²SCAN relaxed the cells to zero pressure, though a cube keeps a shear stress of about 1 GPa, and aged them: it put a vacancy (neutral, and +2) or a proton at each O, or a hydride beside each metal atom, relaxed, undid that and relaxed again, and kept any form that was over 0.04 eV lower with no O–O or metal–metal bond. A wider search can still find lower ones. A sputtered or ALD film isn't made so, and its structure may differ.", "known_errors": "At 14 sites of seven such defects in two compositions, r²SCAN's search was repeated with about twice the starts and paths. Two, of F and Cl in an O's place, found lower starts and hadn't ended. Of the others' 14 lowest barriers, eight stayed within 0.05 eV, and six fell, by 3 to 23%, so a lower hop is often missed. Converged again in cells four times as large, in r²SCAN at the lower cutoff, 13 barriers moved by 0.06 eV (root mean square; 4% of their mean), and one of them by about 20%. Another, which moves 26 atoms, didn't converge there. At the same structures, 94 r²SCAN barriers, none of them O₂'s, differed in VASP by 0.05 eV (root mean square; 4% of their mean), and the oxide ion's by 9%. Against the RPA at the same structures, 131 barriers of F, Cl, N₂ and the oxide ion differed by 8% in r²SCAN, 4% in HSE06, 5% in DD-PBE0 and 14% in HISS (root mean squares, over their mean of 1.3 eV). But 31 of a peroxide were on average 5% under the RPA's in r²SCAN, and 28% over it in HSE06, 33% in DD-PBE0 and 55% in HISS. These defects' prefactors weren't tested, and nor was the harmonic approximation.", "lab_check": "We know of no measured barrier or rate that is surely this defect's, so these values are unchecked.", "cell": {"atoms": "In24 Ga24 Zn24 O96", "side_Å": 12.93, "film's_density_g/cm³": 5.84}, "site": "cell 2, site 136, an O that was chosen at random, apart from its cell's others", "charges": [{"charge": "−2", "start": {"it_is": "an oxide ion", "its_anions": [{"atom": "O", "its_metals_(and_how_many_O_each_has)": "Ga at 1.86 Å (4 O), Ga at 1.95 Å (5 O), Zn at 2.00 Å (4 O)", "Bader_charge_e": -1.32}]}, "other_charges'_lowest_forms,_with_electrons_at_the_conduction_edge": {"0": {"away_Å": 4.7, "over_this_start,_with_that_move_but_no_barrier_eV": {"r²SCAN": 2.02, "HSE06": 2.34, "DD-PBE0": 3.14, "HISS": 3.1, "HSE06, relaxed": 2.4}}, "−1": {"away_Å": 0.3, "over_this_start,_with_that_move_but_no_barrier_eV": {"r²SCAN": 1.14, "HSE06": 1.49, "DD-PBE0": 1.9, "HISS": 1.95, "HSE06, relaxed": 1.5}}}, "search": "43 relaxations at neighbouring places, 33 NEBs and 42 saddles, some of which may be the same", "hops": [{"hop": "the spare oxide ion moves on", "the_spare's_place_moves,_whichever_O_takes_it,_by_Å": 3.54, "saddles_on_the_way": 2, "film's_change": {"furthest_move": "O by 1.76 Å", "move_over_0.5_Å": "2 O and 1 Zn", "bonds_broken": "1 In–O, 2 Ga–O and 1 Zn–O", "bonds_made": "1 Ga–O and 1 Zn–O"}, "saddle": {"its_unstable_mode_moves_most": "O", "moving_O's_metals": "Ga at 1.86 Å (4 O), Zn at 1.96 Å (4 O), Zn at 2.09 Å (4 O)", "atoms_within_3.5_Å_of_the_moving_O_xyz": "O 0.00 0.00 0.00; Ga -0.31 1.67 0.77; Zn 1.61 -0.30 -1.07; Zn -1.77 -1.08 0.18; Ga 1.26 -0.27 2.15; O -0.22 0.86 2.45; O -0.82 -2.58 -0.62; O -2.11 2.18 0.45; O 3.06 0.49 -0.07; O 1.16 2.77 1.05; O 2.02 -1.89 1.60; O 1.81 0.95 -2.55; O -0.10 3.08 -1.30; O -2.53 -1.28 1.97; O 1.45 -1.73 -2.66", "imaginary_wavenumber_cm⁻¹": 96}, "end": {"it_is": "an oxide ion", "its_anions": [{"atom": "O", "its_metals_(and_how_many_O_each_has)": "Ga at 1.84 Å (4 O), Zn at 1.93 Å (4 O), Zn at 2.03 Å (4 O)", "Bader_charge_e": -1.27}]}, "end_over_the_start_eV": {"r²SCAN": 0.49, "HSE06": 0.46, "DD-PBE0": 0.45, "HISS": 0.39, "HSE06, relaxed": 0.46}, "barrier_eV": {"r²SCAN": 0.67, "HSE06": 0.65, "DD-PBE0": 0.63, "HISS": 0.54, "HSE06, relaxed": 0.65}, "barrier's_range_across_methods": {"eV": 0.13, "percent_of_their_mean": 21}, "zero-point_change_eV": 0.03, "rates": {"100 °C": {"prefactor_THz": 1.5, "log10_of_the_rate_per_second": {"r²SCAN": 3.1, "HSE06": 3.4, "DD-PBE0": 3.6, "HISS": 4.8, "HSE06, relaxed": 3.4}, "range_in_decades": 1.8}, "250 °C": {"prefactor_THz": 1.8, "log10_of_the_rate_per_second": {"r²SCAN": 5.8, "HSE06": 6.0, "DD-PBE0": 6.2, "HISS": 7.0, "HSE06, relaxed": 6.0}, "range_in_decades": 1.3}, "400 °C": {"prefactor_THz": 2.0, "log10_of_the_rate_per_second": {"r²SCAN": 7.3, "HSE06": 7.4, "DD-PBE0": 7.6, "HISS": 8.2, "HSE06, relaxed": 7.4}, "range_in_decades": 1.0}}}, {"hop": "the spare oxide ion moves on", "the_spare's_place_moves,_whichever_O_takes_it,_by_Å": 2.28, "saddles_on_the_way": 1, "film's_change": {"furthest_move": "O by 2.28 Å", "move_over_0.5_Å": "7 O, 4 Ga and 1 Zn", "bonds_broken": "2 Ga–O and 4 Zn–O", "bonds_made": "3 Ga–O and 2 Zn–O"}, "saddle": {"its_unstable_mode_moves_most": "Ga", "moving_O's_metals": "Ga at 1.87 Å (5 O), Ga at 1.92 Å (5 O), Ga at 2.27 Å (6 O), In at 2.45 Å (6 O)", "atoms_within_3.5_Å_of_the_moving_O_xyz": "O 0.00 0.00 0.00; Ga -1.84 -0.02 -0.33; Ga 0.71 -0.87 -1.56; Ga 1.61 1.57 0.26; In -0.08 -0.28 2.44; O 1.76 0.52 1.80; O -1.24 -0.86 -2.08; O -2.02 0.19 1.59; O 2.39 0.06 -1.07; O 0.88 2.14 -1.42; O 1.16 -2.59 -1.04; O -2.49 1.76 -0.71; In -1.71 2.30 1.55; O -0.15 -2.42 2.38", "imaginary_wavenumber_cm⁻¹": 84}, "end": {"it_is": "an oxide ion", "its_anions": [{"atom": "O", "its_metals_(and_how_many_O_each_has)": "Ga at 1.90 Å (5 O), Ga at 1.93 Å (5 O), Ga at 1.93 Å (5 O), In at 2.62 Å (7 O)", "Bader_charge_e": -1.35}]}, "end_over_the_start_eV": {"r²SCAN": 0.77, "HSE06": 0.77, "DD-PBE0": 0.76, "HISS": 0.76, "HSE06, relaxed": 0.77}, "barrier_eV": {"r²SCAN": 0.94, "HSE06": 0.9, "DD-PBE0": 0.9, "HISS": 0.92, "HSE06, relaxed": 0.92}, "barrier's_range_across_methods": {"eV": 0.04, "percent_of_their_mean": 4}, "zero-point_change_eV": 0.01, "rates": {"100 °C": {"prefactor_THz": 1.1, "log10_of_the_rate_per_second": {"r²SCAN": -0.7, "HSE06": -0.1, "DD-PBE0": -0.1, "HISS": -0.4, "HSE06, relaxed": -0.3}, "range_in_decades": 0.6}, "250 °C": {"prefactor_THz": 1.3, "log10_of_the_rate_per_second": {"r²SCAN": 3.0, "HSE06": 3.4, "DD-PBE0": 3.4, "HISS": 3.2, "HSE06, relaxed": 3.3}, "range_in_decades": 0.4}, "400 °C": {"prefactor_THz": 1.3, "log10_of_the_rate_per_second": {"r²SCAN": 5.1, "HSE06": 5.3, "DD-PBE0": 5.4, "HISS": 5.2, "HSE06, relaxed": 5.3}, "range_in_decades": 0.3}}}], "barriers_of_the_other_hops_that_were_found,_in_r²SCAN_at_the_lower_cutoff_eV": [1.02, 1.22, 1.22], "notes": ["While its hops were searched, it settled 0.26 eV under the first search's lowest form, in r²SCAN, and they start from there."]}, {"charge": "0", "start": {"it_is": "a peroxide ion", "bonds": ["O–O at 1.506 Å"], "its_anions": [{"atom": "O", "its_metals_(and_how_many_O_each_has)": "Ga at 1.88 Å (4 O), Zn at 2.07 Å (4 O)", "Bader_charge_e": -0.74}, {"atom": "O", "its_metals_(and_how_many_O_each_has)": "Zn at 2.00 Å (4 O), Zn at 2.22 Å (5 O)", "Bader_charge_e": -0.68}]}, "other_charges'_lowest_forms,_with_electrons_at_the_conduction_edge": {"−1": {"away_Å": 4.5, "over_this_start,_with_that_move_but_no_barrier_eV": {"r²SCAN": -0.88, "HSE06": -0.86, "DD-PBE0": -1.24, "HISS": -1.15, "HSE06, relaxed": -0.9}}, "−2": {"away_Å": 4.7, "over_this_start,_with_that_move_but_no_barrier_eV": {"r²SCAN": -2.02, "HSE06": -2.34, "DD-PBE0": -3.14, "HISS": -3.1, "HSE06, relaxed": -2.4}}}, "search": "36 relaxations at neighbouring places, 20 NEBs and 21 saddles, some of which may be the same", "hops": [{"hop": "the O–O bond passes to another pair of O", "saddles_on_the_way": 1, "film's_change": {"furthest_move": "O by 1.44 Å", "move_over_0.5_Å": "2 O", "bonds_broken": "1 Zn–O", "bonds_made": "1 Ga–O and 1 Zn–O"}, "saddle": {"its_unstable_mode_moves_most": "O", "bonds": ["O–O at 1.927 Å", "O–O at 2.005 Å"], "its_anions": [{"atom": "O", "its_metals_(and_how_many_O_each_has)": "Ga at 1.87 Å (4 O), Ga at 1.90 Å (6 O), Zn at 2.05 Å (4 O)", "Bader_charge_e": -1.04}, {"atom": "O", "its_metals_(and_how_many_O_each_has)": "Ga at 1.84 Å (4 O), Zn at 2.00 Å (4 O), Zn at 2.13 Å (5 O)", "Bader_charge_e": -1.07}, {"atom": "O", "its_metals_(and_how_many_O_each_has)": "Zn at 2.07 Å (5 O), Zn at 2.22 Å (5 O), Ga at 2.28 Å (6 O)", "Bader_charge_e": -0.66}], "moving_O's_metals": "Zn at 2.07 Å (5 O), Zn at 2.22 Å (5 O), Ga at 2.28 Å (6 O)", "atoms_within_3.5_Å_of_the_moving_O_xyz": "O 0.00 0.00 0.00; O 1.37 -0.06 1.36; O -1.70 -0.34 -1.01; Zn -0.82 -1.90 0.14; Zn 1.06 1.11 -1.60; Ga 0.65 1.70 1.38; Ga 2.43 -1.10 0.23; O 1.18 -2.46 0.12; O -1.08 2.31 1.13; O 1.81 2.24 -0.19; O -1.02 -1.98 2.05; Ga -1.12 -0.76 -2.71; Zn 0.30 -0.86 2.91; O 2.79 -0.20 -1.35; O 0.50 0.06 -3.20; Zn -3.41 0.22 -0.15; O -0.21 1.03 3.27", "imaginary_wavenumber_cm⁻¹": 306}, "end": {"it_is": "a peroxide ion", "bonds": ["O–O at 1.534 Å"], "its_anions": [{"atom": "O", "its_metals_(and_how_many_O_each_has)": "Ga at 1.88 Å (4 O), Zn at 2.09 Å (4 O), Ga at 2.25 Å (6 O)", "Bader_charge_e": -0.76}, {"atom": "O", "its_metals_(and_how_many_O_each_has)": "Ga at 1.91 Å (6 O), Zn at 2.24 Å (5 O)", "Bader_charge_e": -0.7}]}, "end_over_the_start_eV": {"r²SCAN": 0.47, "HSE06": 0.56, "DD-PBE0": 0.57, "HISS": 0.67, "HSE06, relaxed": 0.53}, "barrier_eV": {"r²SCAN": 0.89, "HSE06": 1.31, "DD-PBE0": 1.37, "HISS": 1.66, "HSE06, relaxed": 1.3}, "barrier's_range_across_methods": {"eV": 0.77, "percent_of_their_mean": 59}, "zero-point_change_eV": -0.05, "rates": {"100 °C": {"prefactor_THz": 37.0, "log10_of_the_rate_per_second": {"r²SCAN": 1.6, "HSE06": -4.1, "DD-PBE0": -5.0, "HISS": -8.8, "HSE06, relaxed": -4.0}, "range_in_decades": 10.4}, "250 °C": {"prefactor_THz": 29.0, "log10_of_the_rate_per_second": {"r²SCAN": 4.9, "HSE06": 0.9, "DD-PBE0": 0.2, "HISS": -2.5, "HSE06, relaxed": 1.0}, "range_in_decades": 7.4}, "400 °C": {"prefactor_THz": 26.0, "log10_of_the_rate_per_second": {"r²SCAN": 6.8, "HSE06": 3.6, "DD-PBE0": 3.1, "HISS": 1.0, "HSE06, relaxed": 3.7}, "range_in_decades": 5.8}}}], "barriers_of_the_other_hops_that_were_found,_in_r²SCAN_at_the_lower_cutoff_eV": [0.93, 0.97, 1.24, 1.27, 1.44, 1.77, 1.87, 2.0], "notes": ["In r²SCAN, HSE06, DD-PBE0, HISS and relaxed HSE06, another charge's lowest form lies under the top of every hop that was found, so it may sooner change its charge in a film that has free electrons. Doing so in place may take more."]}], "note_on_the_runs": "A run of rough relaxations has up to four, with the time of all and the steps of the longest.", "run_times": ["rough r²SCAN relaxations of a search, in our DFT code, 21 runs (169 atoms): 399 to 3,049 s each on 4 vCPUs (AMD EPYC, Intel Xeon).", "rough r²SCAN bands, with their saddles and descents, in our DFT code, 53 runs (169 atoms): 262 to 8,296 s each on 4 vCPUs (AMD EPYC, Intel Xeon).", "r²SCAN saddle search and single point, in our DFT code, 3 runs (169 atoms): 299 to 922 s each on 8 vCPUs (Intel Xeon).", "single points in HSE06, DD-PBE0, HISS, with the search for lower states, in our DFT code, 6 runs (169 atoms): 40 to 48 s each on one H100.", "HSE06 saddle search and single point, in our DFT code, 3 runs (169 atoms): 29 to 35 s each on one H100.", "r²SCAN relaxation and single point, in our DFT code, 3 runs (169 atoms): 293 to 531 s each on 8 vCPUs (Intel Xeon).", "HSE06 relaxation and single point, in our DFT code, 3 runs (169 atoms): 21 to 28 s each on one H100.", "the whole cell's rough r²SCAN force constants, by finite differences, in our DFT code, 6 runs (169 atoms): 185 to 222 s each on one H100.", "single points in r²SCAN, HSE06, DD-PBE0, HISS, with the search for lower states, in our DFT code, 2 runs (169 atoms): 47 to 49 s each on one H100."]}